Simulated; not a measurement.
{"material": "Fd-3m Ge(100) on Fm-3m BaS(100)", "family": "junctions of semiconductors and insulators", "design": {"substrate": "BaS", "film": "Ge", "fit": 1}, "method": "One abrupt interface between two stoichiometric slabs in vacuum, at 0 K, with the film strained to the substrate. Each crystal was relaxed beforehand in r²SCAN+rVV10 in VASP. The learned potential PET-MAD ranked its faces and endings, and with D3 chose the arrangement, and but for a ferromagnet set the film's thinning and inner displacements and each slab's far face, which DFT holds as they are. r²SCAN+rVV10 in our DFT code (PAW, 480 eV, dipole correction) relaxed up to 6 Å on each side of the interface, and the same atoms of each slab alone, for up to three pairs of endings. The values are those of the pair with the highest work of separation less what its two cuts cost in the potential. Band edges are those of the unstrained bulk crystals in HSE06, plus any spin–orbit shift from r²SCAN in VASP, lined up by the atoms' potentials in each slab's middle, and followed to the interface along any field there.", "check_against_measurements": {"summary": "The valence offsets were compared with published measurements on 103 pairs, whatever face was measured, and the conduction offsets on 40, many of them derived from measured gaps. They were 0.91 and 0.93 eV off (root mean square). Half of the valence offsets were within 0.38 eV, but 19 missed by over 1 eV, and the worst by 3.9 eV. Sorted afterwards, those with a face that is said to be made neutral by a partly filled plane, or with a warning of a field, did no better than predicting no change, and those with a gap of over 6 eV were about 1.2 eV off. The work and the dipole are unchecked. About a fifth of the library was added after this comparison: most of its magnets, ordered alloys and semimetals, every crystal of over 24 atoms, and those with Pr, Nd or a noble gas.", "properties": {"valence offset": {"bar": "missed, with a mean error in a change of 0.92 eV, against a bar of 0.35 and 1.76 for predicting no change", "least_change_taken_as_resolved": "0.95 eV"}, "conduction offset": {"bar": "missed, with a mean error in a change of 0.70 eV, against a bar of 0.35 and 1.42 for predicting no change", "least_change_taken_as_resolved": "0.95 eV"}}}, "known_limit": "Our DFT code often warns that a k-mesh, which is shifted off Γ, lacks the crystal's symmetry. For 107 bulk crystals with that warning, the HSE06 gaps were within 0.1 eV of VASP's. Its effect on the slabs is untested. A slab of diamond, Si, Ge or a Si–Ge alloy has its far face, away from the interface, capped with hydrogen, which the counts of atoms include.", "warnings": ["Nothing tests whether the two crystals would react, or whether this interface could be grown. Other faces, endings or oxygen contents can give very different values."], "substrate": {"formula": "BaS", "space_group": "Fm-3m", "lattice_lengths_A": [6.388, 6.388, 6.388], "face": "(100)", "cells_in_the_ending": 1, "outer_planes_before_relaxing": "BaS, BaS at 3.2 Å", "hse06_gap_eV": 3.07, "spin_orbit_coupling_included": true, "bare_ionisation_energy_eV": 4.93, "bare_electron_affinity_eV": 1.86}, "film": {"formula": "Ge", "space_group": "Fd-3m", "lattice_lengths_A": [5.658, 5.658, 5.658], "face": "(100)", "cells_in_the_ending": 1, "outer_planes_before_relaxing": "Ge, Ge at 1.4 Å, Ge at 2.8 Å", "hse06_gap_eV": 0.67, "spin_orbit_coupling_included": true, "bare_ionisation_energy_eV": 4.48, "bare_electron_affinity_eV": 3.81}, "fit": "5 cells of Ge(100) on 4 of BaS(100), with [031] along [011], in 81.6 Å² and 138 atoms; the film is strained by +1.0% and +1.0% in the plane and −0.9% along its normal", "values": {"valence_offset_eV": 1.75, "conduction_offset_eV": -0.65, "work_of_separation_J_per_m2": 0.55, "shortest_distance_across_A": 2.39, "interface_dipole_eV": 1.3, "alignment": "straddling (type I), with the lower conduction edge in Ge and the higher valence edge in Ge"}, "standard_errors": {}, "definitions": {"valence_offset_eV": "The film's valence edge less the substrate's.", "conduction_offset_eV": "The film's conduction edge less the substrate's.", "work_of_separation_J_per_m2": "The energy to part the interface into two relaxed slabs, with the film still strained.", "shortest_distance_across_A": "The shortest distance between an atom of the substrate and one of the film.", "interface_dipole_eV": "How far joining raises the film's levels against the substrate's, from where a common vacuum level puts them."}, "search": ["the learned potential PET-MAD, with D3's dispersion, relaxed 32 placings, and has a work of separation of 0.60 J/m² for this one", "BaS ends, before relaxing and in one cell of its face, in BaS, BaS at 3.2 Å", "Ge ends, before relaxing and in one cell of its face, in Ge, Ge at 1.4 Å, Ge at 2.8 Å"], "other_endings": [], "bonding": "shortest distance across 2.39 Å (Ge–S, the film's atom first); contacts within 1.17 times their covalent radii and 0.7 Å of both atoms' shortest: Ge–S 1.2 per nm² at 2.39 Å, Ge–Ba 7.4 per nm² at 3.34–3.87 Å", "structure": {"cell_A": [[9.034, 0.0, 0.0], [0.0, 9.034, 0.0], [0.0, 0.0, 53.76]], "symbols": "Ba S Ba S Ba S Ba S Ba S Ba S Ba S Ba S Ba S Ba S Ba S Ba S Ba S Ba S Ba S Ba S Ba S Ba S Ba S Ba S Ba S Ba S Ba S Ba S Ge Ge Ge Ge Ge Ge Ge Ge Ge Ge Ge Ge Ge Ge Ge Ge H H Ge Ge Ge Ge Ge Ge Ge Ge Ge Ge Ge Ge Ge Ge Ge Ge H H Ge Ge Ge Ge Ge Ge Ge Ge Ge Ge Ge Ge Ge Ge Ge Ge H H Ge Ge Ge Ge Ge Ge Ge Ge Ge Ge Ge Ge Ge Ge Ge Ge H H Ge Ge Ge Ge Ge Ge Ge Ge Ge Ge Ge Ge Ge Ge Ge Ge H H", "substrate_atoms": 48, "positions_from_the_learned_potential_A": [[2.26, 2.26, 6.5], [0.0, 0.0, 6.51], [0.0, 0.0, 9.64], [2.26, 2.26, 9.63], [2.26, 2.26, 12.85], [0.0, 0.0, 12.85], [0.0, 0.0, 16.04], [2.26, 2.26, 16.04], [2.25, 2.25, 19.25], [0.02, 0.02, 19.25], [8.94, 8.95, 22.52], [2.32, 2.3, 22.95], [2.26, 6.78, 6.5], [0.0, 4.52, 6.51], [0.0, 4.52, 9.64], [2.26, 6.78, 9.63], [2.26, 6.78, 12.85], [-0.0, 4.52, 12.85], [-0.0, 4.52, 16.04], [2.26, 6.78, 16.04], [2.25, 6.78, 19.29], [0.03, 4.5, 19.27], [8.95, 4.54, 22.48], [2.26, 6.79, 22.38], [6.78, 2.26, 6.5], [4.52, 0.0, 6.51], [4.52, 0.0, 9.64], [6.78, 2.26, 9.63], [6.78, 2.26, 12.85], [4.52, -0.0, 12.85], [4.52, -0.0, 16.04], [6.78, 2.26, 16.04], [6.78, 2.26, 19.23], [4.49, 0.02, 19.26], [4.61, 9.01, 22.48], [6.79, 2.27, 22.23], [6.78, 6.78, 6.5], [4.52, 4.52, 6.51], [4.52, 4.52, 9.64], [6.78, 6.78, 9.63], [6.78, 6.78, 12.85], [4.52, 4.52, 12.85], [4.52, 4.52, 16.04], [6.78, 6.78, 16.04], [6.78, 6.77, 19.22], [4.48, 4.5, 19.24], [4.55, 4.6, 22.47], [6.77, 6.75, 22.26], [7.45, 4.81, 46.31], [6.53, 6.61, 44.94], [4.72, 5.71, 43.55], [5.63, 3.9, 42.14], [7.43, 4.81, 40.73], [8.33, 3.0, 39.33], [6.53, 2.1, 37.93], [5.62, 3.9, 36.53], [7.43, 4.81, 35.12], [6.53, 6.61, 33.72], [4.72, 5.71, 32.32], [5.62, 3.9, 30.92], [7.47, 4.74, 29.54], [6.54, 6.63, 28.29], [4.88, 5.68, 26.73], [6.25, 4.15, 25.26], [6.39, 4.28, 47.26], [8.52, 5.35, 47.23], [0.22, 1.2, 46.31], [8.34, 3.0, 44.94], [6.53, 2.1, 43.55], [7.43, 0.29, 42.14], [0.2, 1.19, 40.73], [1.11, 8.42, 39.33], [8.33, 7.52, 37.93], [7.43, 0.29, 36.53], [0.2, 1.19, 35.12], [8.33, 3.0, 33.72], [6.53, 2.1, 32.32], [7.43, 0.29, 30.92], [0.25, 1.12, 29.51], [8.38, 2.91, 28.1], [6.56, 2.08, 26.65], [6.89, 0.04, 25.23], [8.19, 0.67, 47.26], [1.3, 1.74, 47.23], [3.83, 3.0, 46.31], [2.92, 4.81, 44.94], [1.11, 3.9, 43.55], [2.01, 2.1, 42.14], [3.82, 3.0, 40.73], [4.72, 1.19, 39.33], [2.91, 0.29, 37.93], [2.01, 2.1, 36.53], [3.82, 3.0, 35.12], [2.91, 4.81, 33.72], [1.11, 3.9, 32.32], [2.01, 2.1, 30.92], [3.78, 3.06, 29.51], [2.91, 4.82, 27.99], [1.13, 3.78, 26.56], [1.33, 1.75, 25.04], [2.77, 2.48, 47.26], [4.91, 3.55, 47.23], [5.64, 8.43, 46.31], [4.72, 1.19, 44.94], [2.91, 0.29, 43.55], [3.82, 7.52, 42.14], [5.62, 8.42, 40.73], [6.53, 6.61, 39.33], [4.72, 5.71, 37.93], [3.82, 7.52, 36.53], [5.62, 8.42, 35.12], [4.72, 1.19, 33.72], [2.91, 0.29, 32.32], [3.82, 7.52, 30.92], [5.58, 8.51, 29.53], [4.7, 1.3, 28.07], [2.91, 0.42, 26.55], [4.69, 7.93, 25.82], [4.58, 7.9, 47.26], [6.72, 8.97, 47.23], [2.03, 6.62, 46.31], [1.11, 8.42, 44.94], [8.34, 7.52, 43.55], [0.21, 5.71, 42.14], [2.01, 6.61, 40.73], [2.91, 4.81, 39.33], [1.11, 3.9, 37.93], [0.2, 5.71, 36.53], [2.01, 6.61, 35.12], [1.11, 8.42, 33.72], [8.33, 7.52, 32.32], [0.2, 5.71, 30.92], [2.02, 6.6, 29.46], [1.16, 8.4, 28.0], [8.21, 7.56, 26.74], [8.38, 5.3, 25.86], [0.97, 6.09, 47.26], [3.1, 7.16, 47.23]], "relaxed_positions_A": [[2.26, 2.26, 6.5], [0.0, 0.0, 6.51], [0.0, 0.0, 9.64], [2.26, 2.26, 9.63], [2.26, 2.26, 12.85], [0.0, 0.0, 12.85], [0.0, 0.0, 16.04], [2.26, 2.26, 16.04], [2.24, 2.25, 19.24], [0.01, 0.01, 19.25], [8.93, 8.95, 22.46], [2.27, 2.27, 22.86], [2.26, 6.78, 6.5], [0.0, 4.52, 6.51], [0.0, 4.52, 9.64], [2.26, 6.78, 9.63], [2.26, 6.78, 12.85], [0.0, 4.52, 12.85], [0.0, 4.52, 16.04], [2.26, 6.78, 16.04], [2.25, 6.78, 19.28], [0.02, 4.5, 19.28], [8.93, 4.53, 22.47], [2.25, 6.79, 22.4], [6.78, 2.26, 6.5], [4.52, 0.0, 6.51], [4.52, 0.0, 9.64], [6.78, 2.26, 9.63], [6.78, 2.26, 12.85], [4.52, 0.0, 12.85], [4.52, 0.0, 16.04], [6.78, 2.26, 16.04], [6.76, 2.26, 19.22], [4.48, 0.02, 19.27], [4.59, 9.02, 22.44], [6.77, 2.26, 22.22], [6.78, 6.78, 6.5], [4.52, 4.52, 6.51], [4.52, 4.52, 9.64], [6.78, 6.78, 9.63], [6.78, 6.78, 12.85], [4.52, 4.52, 12.85], [4.52, 4.52, 16.04], [6.78, 6.78, 16.04], [6.76, 6.77, 19.21], [4.47, 4.5, 19.25], [4.53, 4.59, 22.46], [6.75, 6.75, 22.27], [7.48, 4.81, 46.28], [6.56, 6.61, 44.91], [4.75, 5.71, 43.52], [5.66, 3.9, 42.11], [7.46, 4.81, 40.7], [8.37, 3.0, 39.3], [6.56, 2.1, 37.9], [5.66, 3.91, 36.5], [7.46, 4.81, 35.1], [6.56, 6.62, 33.69], [4.75, 5.71, 32.29], [5.66, 3.91, 30.89], [7.49, 4.74, 29.51], [6.56, 6.63, 28.26], [4.89, 5.65, 26.7], [6.29, 4.14, 25.27], [6.42, 4.28, 47.23], [8.56, 5.35, 47.2], [0.25, 1.2, 46.28], [8.37, 3.0, 44.91], [6.56, 2.1, 43.52], [7.46, 0.29, 42.11], [0.24, 1.2, 40.7], [1.14, 8.42, 39.3], [8.37, 7.52, 37.9], [7.46, 0.29, 36.5], [0.24, 1.2, 35.1], [8.37, 3.0, 33.69], [6.56, 2.1, 32.29], [7.46, 0.29, 30.89], [0.28, 1.14, 29.49], [8.41, 2.91, 28.09], [6.58, 2.09, 26.66], [6.91, 0.09, 25.19], [8.22, 0.67, 47.23], [1.33, 1.74, 47.2], [3.86, 3.01, 46.28], [2.95, 4.81, 44.91], [1.14, 3.9, 43.52], [2.04, 2.1, 42.11], [3.85, 3.0, 40.7], [4.75, 1.2, 39.3], [2.95, 0.29, 37.9], [2.04, 2.1, 36.5], [3.85, 3.0, 35.1], [2.95, 4.81, 33.69], [1.14, 3.91, 32.29], [2.04, 2.1, 30.89], [3.81, 3.05, 29.48], [2.92, 4.81, 27.96], [1.16, 3.79, 26.52], [1.34, 1.73, 25.0], [2.8, 2.48, 47.23], [4.94, 3.55, 47.2], [5.67, 8.43, 46.28], [4.75, 1.19, 44.91], [2.95, 0.29, 43.52], [3.85, 7.52, 42.11], [5.66, 8.42, 40.7], [6.56, 6.62, 39.3], [4.75, 5.71, 37.9], [3.85, 7.52, 36.5], [5.66, 8.42, 35.1], [4.75, 1.2, 33.69], [2.95, 0.29, 32.29], [3.85, 7.52, 30.89], [5.62, 8.51, 29.51], [4.73, 1.29, 28.06], [2.92, 0.42, 26.52], [4.72, 7.93, 25.84], [4.61, 7.9, 47.23], [6.75, 8.97, 47.2], [2.06, 6.62, 46.28], [1.14, 8.42, 44.91], [8.37, 7.52, 43.52], [0.24, 5.71, 42.11], [2.04, 6.62, 40.7], [2.95, 4.81, 39.3], [1.14, 3.91, 37.9], [0.24, 5.71, 36.5], [2.04, 6.62, 35.1], [1.14, 8.42, 33.69], [8.37, 7.52, 32.29], [0.24, 5.71, 30.89], [2.04, 6.61, 29.43], [1.18, 8.42, 27.98], [8.23, 7.64, 26.7], [8.37, 5.33, 25.93], [1.0, 6.09, 47.23], [3.14, 7.16, 47.2]], "largest_force_eV_per_A": 0.048}, "run_times": ["structure search with the learned potential PET-MAD and D3 (138 atoms): 211 s on 16 vCPUs (AMD EPYC).", "r²SCAN+rVV10 potentials and edges of a bulk crystal in our DFT code, 2 runs (2 atoms): 3 to 5 s each on 16 vCPUs (AMD EPYC).", "HSE06 band edges of a bulk crystal in our DFT code, 2 runs (2 atoms): 4 to 8 s each on 16 vCPUs (AMD EPYC).", "r²SCAN+rVV10 relaxation of a slab in our DFT code, 3 runs (48 to 138 atoms): 19 to 279 s each on 16 vCPUs (AMD EPYC).", "r²SCAN+rVV10 single point of a slab in our DFT code (138 atoms): 239 s on 60 vCPUs (AMD EPYC).", "r²SCAN+rVV10 single point of a slab in our DFT code, 2 runs (48 to 90 atoms): 44 to 118 s each on 16 vCPUs (AMD EPYC)."]}